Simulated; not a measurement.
{"material": "P6₃/mmc LiNbO₂(0001) on P4₂/mnm TiO₂(110)", "family": "junctions of semiconductors and insulators", "design": {"substrate": "TiO2", "film": "LiNbO2", "fit": 1}, "method": "One abrupt interface between two stoichiometric slabs in vacuum, at 0 K, with the film strained to the substrate. Indices are on the axes of each space group's standard setting. Each crystal was relaxed beforehand in r²SCAN+rVV10 in VASP. The learned potential PET-MAD ranked its faces and endings, and with D3 chose the arrangement, and but for magnetic metals and some other magnets set the film's thinning and inner displacements and each slab's far face, which DFT holds as they are. r²SCAN+rVV10 in our DFT code (PAW, 480 eV, dipole correction) relaxed up to 6 Å on each side of the interface, and the same atoms of each slab alone, for up to three pairs of endings. The values are those of the pair with the highest work of separation less the cost of its two cuts, which is the potential's less what the bare slabs gain in DFT. Band edges are those of the unstrained bulk crystals in HSE06, plus any spin–orbit shift from r²SCAN in VASP, lined up by the atoms' potentials in each slab's middle, and followed to the interface along any field there.", "check_against_measurements": {"summary": "The valence offsets were compared with published measurements on 103 pairs, whatever face was measured, and the conduction offsets on 40, many of them derived from measured gaps. They were 0.91 and 0.93 eV off (root mean square). Half of the valence offsets were within 0.38 eV, but 19 missed by over 1 eV, and the worst by 3.9 eV. Sorted afterwards, those with a face that is said to be made neutral by a partly filled plane, or with a warning of a field, did no better than predicting no change, and those with a gap of over 6 eV were about 1.2 eV off. The work and the dipole are unchecked. About a fifth of the library was added after this comparison: most of its magnets, ordered alloys and semimetals, every crystal of over 24 atoms, and those with Pr, Nd or a noble gas.", "properties": {"valence offset": {"bar": "missed, with a mean error in a change of 0.92 eV, against a bar of 0.35 and 1.76 for predicting no change", "least_change_taken_as_resolved": "0.95 eV"}, "conduction offset": {"bar": "missed, with a mean error in a change of 0.70 eV, against a bar of 0.35 and 1.42 for predicting no change", "least_change_taken_as_resolved": "0.95 eV"}}}, "warnings": ["Nothing tests how far the two crystals would react in time, or whether this interface could be grown. Other faces, endings or oxygen contents can give very different values."], "caution": "Some of these results are doubtful; see the notes after them.", "substrate": {"formula": "TiO2", "space_group": "P4_2/mnm", "lattice_lengths_A": [4.587, 4.587, 2.957], "face": "(110)", "cells_in_the_ending": 1, "outer_planes_before_relaxing": "O, Ti₂O₂ at 1.3 Å, O at 2.5 Å", "on_the_relaxed_bare_face": "each element's outermost atom lies at a depth of 0.0 Å for O and 1.1 Å for Ti", "hse06_gap_eV": 3.37, "r2scan_rvv10_gap_without_spin_orbit_coupling_eV": 2.21, "spin_orbit_coupling_included": false, "bare_ionisation_energy_eV": 8.06, "bare_electron_affinity_eV": 4.69}, "film": {"formula": "LiNbO2", "space_group": "P6_3/mmc", "lattice_lengths_A": [2.896, 2.896, 10.366], "face": "(0001)", "cells_in_the_ending": 2, "outer_planes_before_relaxing": "Li, O₂ at 1.3 Å, Nb₂ at 2.6 Å", "on_the_relaxed_bare_face": "each element's outermost atom lies at a depth of 0.0 Å for Li, 0.9 Å for O and 2.2 Å for Nb", "note": "The lattice lengths are the unstrained crystal's, and the bare levels the strained film's.", "hse06_gap_eV": 2.36, "r2scan_rvv10_gap_without_spin_orbit_coupling_eV": 1.85, "spin_orbit_coupling_included": true, "bare_ionisation_energy_eV": 1.65, "bare_electron_affinity_eV": -0.71}, "fit": "8 cells of LiNbO₂(0001) on 3 of TiO₂(110), with [2-1-10] along [001], in 57.6 Å² and 236 atoms; the film is strained by +2.1% and −3.0% in the plane and +0.3% along its normal", "values": {"valence_offset_eV": 3.05, "conduction_offset_eV": 2.03, "work_of_separation_J_per_m2": 1.08, "shortest_distance_across_A": 1.91, "interface_dipole_eV": -3.37, "alignment": "staggered (type II), with the lower conduction edge in TiO₂ and the higher valence edge in LiNbO₂"}, "standard_errors": {"valence_offset_eV": 0.2, "conduction_offset_eV": 0.2, "interface_dipole_eV": 0.2}, "definitions": {"valence_offset_eV": "The film's valence edge less the substrate's.", "conduction_offset_eV": "The film's conduction edge less the substrate's.", "work_of_separation_J_per_m2": "The energy to part the interface into two relaxed slabs, with the film still strained.", "shortest_distance_across_A": "The shortest distance between an atom of the substrate and one of the film.", "interface_dipole_eV": "How far joining raises the film's levels against the substrate's, from where a common vacuum level puts them.", "standard_errors": "Rough allowances for tied endings, a field in a slab, charge in r²SCAN's bands or a semimetal's gap on the k-mesh. They aren't statistical, and leave out the method's own error."}, "search": ["the learned potential PET-MAD, with D3's dispersion, relaxed 32 placings, and has a work of separation of 1.75 J/m² for this one", "TiO₂ ends, before relaxing and in one cell of its face, in O, Ti₂O₂ at 1.3 Å, O at 2.5 Å", "LiNbO₂(0001) is made neutral by a partly filled outer plane, and ends, before relaxing and in 2 cells of its face, in Li, O₂ at 1.3 Å, Nb₂ at 2.6 Å"], "other_endings": [], "bonding": "shortest distance across 1.91 Å (Li–O, the film's atom first); contacts within 1.17 times their covalent radii and 0.7 Å of both atoms' shortest: Li–O 10.4 per nm² at 1.91–2.26 Å, Li–Ti 5.2 per nm² at 2.64–2.81 Å", "structure": {"cell_A": [[2.957, 0.0, 0.0], [0.0, 19.463, 0.0], [0.0, 0.0, 53.76]], "symbols": "O Ti Ti O O O O Ti Ti O O O O Ti Ti O O O O Ti Ti O O O O Ti Ti O O O O Ti Ti O O O O Ti Ti O O O O Ti Ti O O O O Ti Ti O O O O Ti Ti O O O O Ti Ti O O O O Ti Ti O O O O Ti Ti O O O O Ti Ti O O O O Ti Ti O O O O Ti Ti O O O O Ti Ti O O O O Ti Ti O O O Li O O Nb Nb O O Li Li O O Nb Nb O O Li Li O O Nb Nb O O Li Li O O Nb Nb O O Li Li O O Nb Nb O O Li Li O O Nb Nb O O Li Li O O Nb Nb O O Li Li O O Nb Nb O O Li Li O O Nb Nb O O Li Li O O Nb Nb O O Li Li O O Nb Nb O O Li Li O O Nb Nb O O Li Li O O Nb Nb O O Li Li O O Nb Nb O O Li Li O O Nb Nb O O Li Li O O Nb Nb O O Li", "substrate_atoms": 108, "positions_from_the_learned_potential_A": [[0.01, 19.46, 6.66], [0.0, 3.24, 8.12], [1.5, 0.0, 7.73], [1.48, 2.03, 7.79], [1.48, 4.46, 7.8], [0.0, 0.0, 9.2], [0.0, 3.24, 9.92], [0.01, 19.46, 11.05], [1.48, 3.24, 11.27], [1.48, 5.19, 11.16], [1.48, 1.3, 11.16], [0.0, 3.24, 12.45], [0.0, 0.0, 13.15], [0.0, 3.24, 14.42], [1.48, 0.0, 14.42], [1.48, 1.97, 14.42], [1.48, 4.51, 14.42], [0.0, 0.0, 15.69], [0.0, 3.24, 16.4], [0.0, 0.0, 17.67], [1.48, 3.24, 17.67], [1.48, 5.22, 17.67], [1.48, 1.27, 17.67], [0.0, 3.24, 18.94], [0.0, 0.0, 19.64], [2.95, 3.28, 20.9], [1.48, 0.04, 20.8], [1.48, 1.96, 20.91], [1.48, 4.55, 20.93], [2.96, 0.01, 22.18], [2.95, 3.23, 22.86], [2.95, 19.45, 23.97], [1.46, 3.24, 24.18], [1.47, 5.26, 24.28], [1.47, 1.21, 24.32], [2.95, 3.22, 25.39], [0.01, 6.48, 6.66], [0.0, 9.73, 8.12], [1.5, 6.49, 7.73], [1.48, 8.51, 7.79], [1.48, 10.95, 7.8], [0.0, 6.49, 9.2], [0.0, 9.73, 9.92], [0.01, 6.49, 11.05], [1.48, 9.73, 11.27], [1.48, 11.67, 11.16], [1.48, 7.79, 11.16], [0.0, 9.73, 12.45], [0.0, 6.49, 13.15], [0.0, 9.73, 14.42], [1.48, 6.49, 14.42], [1.48, 8.46, 14.42], [1.48, 11.0, 14.42], [0.0, 6.49, 15.69], [0.0, 9.73, 16.4], [0.0, 6.49, 17.67], [1.48, 9.73, 17.67], [1.48, 11.71, 17.67], [1.48, 7.76, 17.67], [0.0, 9.73, 18.94], [0.0, 6.49, 19.64], [2.95, 9.76, 20.89], [1.48, 6.52, 20.81], [1.48, 8.45, 20.94], [1.48, 11.01, 20.94], [2.95, 6.54, 22.21], [0.0, 9.72, 22.94], [2.95, 6.47, 24.0], [1.5, 9.71, 24.23], [1.48, 11.76, 24.48], [1.47, 7.71, 24.51], [0.0, 9.81, 25.49], [0.01, 12.97, 6.66], [0.0, 16.22, 8.12], [1.5, 12.98, 7.73], [1.48, 15.0, 7.79], [1.48, 17.44, 7.8], [0.0, 12.98, 9.2], [0.0, 16.22, 9.92], [0.01, 12.97, 11.05], [1.48, 16.22, 11.27], [1.48, 18.16, 11.16], [1.48, 14.27, 11.16], [0.0, 16.22, 12.45], [0.0, 12.98, 13.15], [0.0, 16.22, 14.42], [1.48, 12.98, 14.42], [1.48, 14.95, 14.42], [1.48, 17.49, 14.42], [0.0, 12.98, 15.69], [0.0, 16.22, 16.4], [0.0, 12.98, 17.67], [1.48, 16.22, 17.67], [1.48, 18.19, 17.67], [1.48, 14.25, 17.67], [0.0, 16.22, 18.94], [0.0, 12.98, 19.64], [2.95, 16.26, 20.9], [1.48, 13.03, 20.81], [1.48, 14.92, 20.93], [1.48, 17.51, 20.91], [2.96, 12.93, 22.2], [0.0, 16.22, 22.86], [0.0, 12.98, 23.98], [1.42, 16.22, 24.19], [1.48, 18.23, 24.31], [1.48, 14.19, 24.27], [2.96, 16.16, 25.39], [0.04, 13.41, 47.1], [1.52, 12.6, 46.26], [0.04, 10.12, 46.19], [0.04, 11.76, 44.92], [1.52, 9.35, 44.88], [1.52, 12.56, 43.58], [0.04, 10.15, 43.56], [0.05, 13.39, 42.31], [1.53, 10.97, 42.32], [0.05, 11.8, 41.04], [1.52, 9.36, 41.04], [1.53, 12.6, 39.72], [0.05, 10.16, 39.72], [0.05, 11.79, 38.39], [1.53, 9.36, 38.39], [0.04, 13.41, 37.12], [1.52, 10.97, 37.12], [1.52, 12.58, 35.85], [0.04, 10.15, 35.85], [0.04, 11.78, 34.52], [1.52, 9.35, 34.52], [1.52, 12.59, 33.19], [0.04, 10.15, 33.19], [0.05, 13.41, 31.88], [1.52, 10.99, 31.87], [0.04, 11.81, 30.59], [1.52, 9.39, 30.63], [1.52, 12.61, 29.24], [0.04, 10.17, 29.29], [0.04, 11.78, 27.95], [1.52, 9.36, 27.99], [1.52, 11.0, 26.64], [0.04, 8.54, 47.1], [1.52, 7.73, 46.26], [0.04, 5.26, 46.19], [0.04, 6.89, 44.92], [1.52, 4.48, 44.88], [1.52, 7.7, 43.58], [0.04, 5.29, 43.56], [0.05, 8.53, 42.31], [1.53, 6.11, 42.32], [0.05, 6.93, 41.04], [1.52, 4.5, 41.04], [1.53, 7.73, 39.72], [0.05, 5.3, 39.72], [0.05, 6.93, 38.39], [1.53, 4.5, 38.39], [0.04, 8.54, 37.12], [1.52, 6.11, 37.12], [1.52, 7.72, 35.85], [0.04, 5.29, 35.85], [0.04, 6.92, 34.52], [1.52, 4.49, 34.52], [1.52, 7.72, 33.19], [0.04, 5.29, 33.19], [0.04, 8.55, 31.89], [1.53, 6.12, 31.89], [0.04, 6.95, 30.64], [1.52, 4.55, 30.68], [1.52, 7.74, 29.31], [0.04, 5.31, 29.3], [0.04, 6.97, 28.03], [1.52, 4.46, 28.1], [0.07, 8.48, 26.81], [0.04, 3.68, 47.1], [1.52, 2.86, 46.26], [0.04, 0.39, 46.19], [0.04, 2.03, 44.92], [1.52, 19.08, 44.88], [1.52, 2.83, 43.58], [0.04, 0.42, 43.56], [0.05, 3.66, 42.31], [1.53, 1.24, 42.32], [0.05, 2.06, 41.04], [1.52, 19.09, 41.04], [1.53, 2.86, 39.72], [0.05, 0.43, 39.72], [0.05, 2.06, 38.39], [1.53, 19.09, 38.39], [0.04, 3.67, 37.12], [1.52, 1.24, 37.12], [1.52, 2.85, 35.85], [0.04, 0.42, 35.85], [0.04, 2.05, 34.52], [1.52, 19.08, 34.52], [1.52, 2.85, 33.19], [0.04, 0.42, 33.19], [0.04, 3.71, 31.92], [1.52, 1.24, 31.92], [0.05, 2.07, 30.73], [1.53, 19.11, 30.69], [1.53, 2.88, 29.42], [0.05, 0.45, 29.34], [0.05, 2.12, 28.13], [1.53, 19.12, 28.15], [1.43, 2.97, 26.79], [0.04, 18.27, 47.1], [1.52, 17.46, 46.26], [0.04, 14.99, 46.19], [0.04, 16.63, 44.92], [1.52, 14.22, 44.88], [1.52, 17.43, 43.58], [0.04, 15.02, 43.56], [0.05, 18.26, 42.31], [1.53, 15.84, 42.32], [0.05, 16.66, 41.04], [1.52, 14.23, 41.04], [1.53, 17.46, 39.72], [0.05, 15.03, 39.72], [0.05, 16.66, 38.39], [1.53, 14.23, 38.39], [0.04, 18.27, 37.12], [1.52, 15.84, 37.12], [1.52, 17.45, 35.85], [0.04, 15.02, 35.85], [0.04, 16.65, 34.52], [1.52, 14.22, 34.52], [1.52, 17.45, 33.19], [0.04, 15.02, 33.19], [0.05, 18.29, 31.9], [1.52, 15.86, 31.91], [0.05, 16.66, 30.69], [1.53, 14.2, 30.65], [1.53, 17.49, 29.36], [0.05, 15.03, 29.35], [0.05, 16.67, 28.11], [1.52, 14.3, 28.06], [1.52, 15.95, 26.85]], "relaxed_positions_A": [[0.01, 19.46, 6.66], [0.0, 3.24, 8.12], [1.5, 0.0, 7.73], [1.48, 2.03, 7.79], [1.48, 4.46, 7.8], [0.0, 0.0, 9.2], [0.0, 3.24, 9.92], [0.01, 19.46, 11.05], [1.48, 3.24, 11.27], [1.48, 5.19, 11.16], [1.48, 1.3, 11.16], [0.0, 3.24, 12.45], [0.0, 0.0, 13.15], [0.0, 3.24, 14.42], [1.48, 0.0, 14.42], [1.48, 1.97, 14.42], [1.48, 4.51, 14.42], [0.0, 0.0, 15.69], [0.0, 3.24, 16.4], [0.0, 0.0, 17.67], [1.48, 3.24, 17.67], [1.48, 5.22, 17.67], [1.48, 1.27, 17.67], [0.0, 3.24, 18.94], [0.0, 0.0, 19.64], [2.96, 3.23, 20.93], [1.48, -0.02, 20.84], [1.48, 1.96, 20.91], [1.48, 4.54, 20.93], [2.96, -0.0, 22.21], [2.96, 3.24, 22.87], [2.95, 19.46, 24.01], [1.47, 3.24, 24.21], [1.48, 5.25, 24.3], [1.48, 1.22, 24.32], [2.95, 3.22, 25.41], [0.01, 6.48, 6.66], [0.0, 9.73, 8.12], [1.5, 6.49, 7.73], [1.48, 8.51, 7.79], [1.48, 10.95, 7.8], [0.0, 6.49, 9.2], [0.0, 9.73, 9.92], [0.01, 6.49, 11.05], [1.48, 9.73, 11.27], [1.48, 11.67, 11.16], [1.48, 7.79, 11.16], [0.0, 9.73, 12.45], [0.0, 6.49, 13.15], [0.0, 9.73, 14.42], [1.48, 6.49, 14.42], [1.48, 8.46, 14.42], [1.48, 11.0, 14.42], [0.0, 6.49, 15.69], [0.0, 9.73, 16.4], [0.0, 6.49, 17.67], [1.48, 9.73, 17.67], [1.48, 11.71, 17.67], [1.48, 7.76, 17.67], [0.0, 9.73, 18.94], [0.0, 6.49, 19.64], [2.96, 9.72, 20.92], [1.48, 6.47, 20.84], [1.48, 8.45, 20.93], [1.48, 11.01, 20.93], [2.96, 6.52, 22.23], [-0.0, 9.73, 22.94], [2.96, 6.47, 24.02], [1.51, 9.72, 24.26], [1.48, 11.75, 24.47], [1.48, 7.72, 24.47], [0.0, 9.79, 25.49], [0.01, 12.97, 6.66], [0.0, 16.22, 8.12], [1.5, 12.98, 7.73], [1.48, 15.0, 7.79], [1.48, 17.44, 7.8], [0.0, 12.98, 9.2], [0.0, 16.22, 9.92], [0.01, 12.97, 11.05], [1.48, 16.22, 11.27], [1.48, 18.16, 11.16], [1.48, 14.27, 11.16], [0.0, 16.22, 12.45], [0.0, 12.98, 13.15], [0.0, 16.22, 14.42], [1.48, 12.98, 14.42], [1.48, 14.95, 14.42], [1.48, 17.49, 14.42], [0.0, 12.98, 15.69], [0.0, 16.22, 16.4], [0.0, 12.98, 17.67], [1.48, 16.22, 17.67], [1.48, 18.19, 17.67], [1.48, 14.25, 17.67], [0.0, 16.22, 18.94], [0.0, 12.98, 19.64], [2.96, 16.21, 20.93], [1.48, 12.97, 20.84], [1.48, 14.92, 20.93], [1.48, 17.5, 20.91], [2.96, 12.93, 22.23], [0.0, 16.22, 22.87], [0.0, 12.98, 24.02], [1.44, 16.23, 24.22], [1.47, 18.22, 24.32], [1.48, 14.19, 24.29], [2.95, 16.15, 25.4], [0.05, 13.41, 47.13], [1.52, 12.59, 46.29], [0.05, 10.12, 46.22], [0.05, 11.76, 44.96], [1.52, 9.35, 44.91], [1.52, 12.56, 43.62], [0.04, 10.15, 43.59], [0.05, 13.39, 42.35], [1.53, 10.97, 42.35], [0.05, 11.79, 41.08], [1.53, 9.36, 41.08], [1.53, 12.59, 39.75], [0.05, 10.16, 39.75], [0.05, 11.79, 38.43], [1.53, 9.36, 38.43], [0.05, 13.4, 37.15], [1.53, 10.97, 37.15], [1.52, 12.58, 35.88], [0.05, 10.15, 35.88], [0.05, 11.78, 34.55], [1.52, 9.35, 34.55], [1.52, 12.58, 33.23], [0.04, 10.15, 33.23], [0.04, 13.41, 31.93], [1.52, 10.99, 31.92], [0.04, 11.82, 30.62], [1.52, 9.4, 30.66], [1.52, 12.63, 29.27], [0.04, 10.2, 29.32], [0.04, 11.78, 27.97], [1.52, 9.37, 28.0], [1.53, 11.01, 26.75], [0.05, 8.54, 47.13], [1.52, 7.73, 46.29], [0.05, 5.26, 46.22], [0.05, 6.89, 44.96], [1.52, 4.48, 44.91], [1.52, 7.7, 43.62], [0.04, 5.28, 43.59], [0.05, 8.53, 42.35], [1.53, 6.1, 42.35], [0.05, 6.93, 41.08], [1.53, 4.49, 41.08], [1.53, 7.73, 39.75], [0.05, 5.29, 39.75], [0.05, 6.93, 38.43], [1.53, 4.49, 38.43], [0.05, 8.54, 37.15], [1.53, 6.1, 37.15], [1.52, 7.72, 35.88], [0.05, 5.28, 35.88], [0.05, 6.92, 34.55], [1.52, 4.48, 34.55], [1.52, 7.72, 33.23], [0.04, 5.28, 33.23], [0.04, 8.56, 31.94], [1.52, 6.12, 31.94], [0.04, 6.96, 30.66], [1.52, 4.56, 30.7], [1.52, 7.76, 29.35], [0.04, 5.33, 29.33], [0.04, 6.98, 28.07], [1.52, 4.47, 28.14], [0.04, 8.5, 26.89], [0.05, 3.67, 47.13], [1.52, 2.86, 46.29], [0.05, 0.39, 46.22], [0.05, 2.03, 44.96], [1.52, 19.08, 44.91], [1.52, 2.83, 43.62], [0.04, 0.42, 43.59], [0.05, 3.66, 42.35], [1.53, 1.24, 42.35], [0.05, 2.06, 41.08], [1.53, 19.09, 41.08], [1.53, 2.86, 39.75], [0.05, 0.43, 39.75], [0.05, 2.06, 38.43], [1.53, 19.09, 38.43], [0.05, 3.67, 37.15], [1.53, 1.24, 37.15], [1.52, 2.85, 35.88], [0.05, 0.42, 35.88], [0.05, 2.05, 34.55], [1.52, 19.08, 34.55], [1.52, 2.85, 33.23], [0.04, 0.42, 33.23], [0.05, 3.7, 31.97], [1.52, 1.25, 31.96], [0.05, 2.08, 30.73], [1.52, 19.12, 30.69], [1.52, 2.9, 29.44], [0.05, 0.46, 29.36], [0.05, 2.14, 28.15], [1.52, 19.13, 28.16], [1.47, 2.98, 26.84], [0.05, 18.27, 47.13], [1.52, 17.46, 46.29], [0.05, 14.99, 46.22], [0.05, 16.62, 44.96], [1.52, 14.21, 44.91], [1.52, 17.43, 43.62], [0.04, 15.02, 43.59], [0.05, 18.26, 42.35], [1.53, 15.83, 42.35], [0.05, 16.66, 41.08], [1.53, 14.23, 41.08], [1.53, 17.46, 39.75], [0.05, 15.03, 39.75], [0.05, 16.66, 38.43], [1.53, 14.22, 38.43], [0.05, 18.27, 37.15], [1.53, 15.84, 37.15], [1.52, 17.45, 35.88], [0.05, 15.01, 35.88], [0.05, 16.65, 34.55], [1.52, 14.21, 34.55], [1.52, 17.45, 33.23], [0.04, 15.02, 33.23], [0.05, 18.28, 31.95], [1.52, 15.85, 31.95], [0.05, 16.67, 30.7], [1.52, 14.21, 30.66], [1.52, 17.5, 29.38], [0.05, 15.04, 29.37], [0.05, 16.67, 28.12], [1.52, 14.31, 28.08], [1.52, 15.94, 26.91]], "largest_force_eV_per_A": 0.067}, "notes_on_the_results": {"warnings": ["The slab of TiO₂ carries a field, by which its levels are put 0.33 eV lower at the interface than in its middle. The values are less sure for that.", "Alone, the slab of LiNbO₂ has states deep in its gap, as a face that isn't fully reconstructed does. Its bare levels, the dipole and the work may therefore be far from a real surface's, and so may the line-up where the crystals hardly bond.", "In r²SCAN's narrower gaps the two crystals' bands overlap, so charge that passes between them may make the offsets too small.", "The joined cell has rearranged, moving an atom of Li in LiNbO₂ by 2.8 Å, and another search could end elsewhere."]}, "run_times": ["structure search with the learned potential PET-MAD and D3 (236 atoms): 444 s on 16 vCPUs (AMD EPYC).", "r²SCAN+rVV10 potentials and edges of a bulk crystal in our DFT code, 2 runs (6 to 8 atoms): 4 to 8 s each on 16 vCPUs (AMD EPYC).", "HSE06 band edges of a bulk crystal in our DFT code, 2 runs (6 to 8 atoms): 5 to 6 s each on 16 vCPUs (AMD EPYC).", "r²SCAN+rVV10 relaxation of a slab in our DFT code, 2 runs (108 to 236 atoms): 107 to 1,606 s each on 16 vCPUs (AMD EPYC).", "r²SCAN+rVV10 single point of a slab in our DFT code (236 atoms): 406 s on 60 vCPUs (Intel Xeon).", "r²SCAN+rVV10 single point of a slab in our DFT code (108 atoms): 76 s on 16 vCPUs (AMD EPYC).", "r²SCAN+rVV10 relaxation of a slab in our DFT code (128 atoms): 584 s on 16 vCPUs (AMD EPYC).", "r²SCAN+rVV10 single point of a slab in our DFT code (128 atoms): 184 s on 16 vCPUs (AMD EPYC)."]}